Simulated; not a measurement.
{"formula": "Y7Rh2S2", "space_group": "Imm2", "property": "plasma frequency and Fermi velocity", "method": {"name": "r²SCAN", "program": "The DFT code and BoltzTraP2 26.3.1", "known_error": "In our tests on 28 metals, its plasma frequencies missed the measured ones by 13% in the median and were mostly too high, most of all in the magnets Fe and FeSn, at 1.7 and 2.6 times the measured."}, "notes": ["BoltzTraP2 interpolated the bands from 920 irreducible k-points. The sums over the Fermi surface are at 300 K, without spin–orbit coupling. The plasma frequency is Drude's, unscreened. All electrons are taken to have one mean free path λ, which isn't calculated. Correlations that make electrons heavier are left out."], "structure": {"cell": {"a": 3.854, "b": 15.021, "c": 9.159}, "sites": [["Y", "2a", 0, 0, 0], ["Y", "4d", 0, 0.1193, 0.3953], ["Y", "4d", 0, 0.3178, 0.6084], ["Y", "4d", 0, 0.366, 0.2395], ["Rh", "4d", 0, 0.2418, 0.9127], ["S", "2a", 0, 0, 0.6422], ["S", "2b", 0, 0.5, 0.7435]], "relaxed_in": "r²SCAN", "starting_structure": "a guess, made by putting other elements into a structure that a learned potential had relaxed, and scaling its cell"}, "values": {"plasma_frequency_eV": 1.47, "rms_fermi_velocity_1e5_m_per_s": 1.9, "resistivity_times_mean_free_path_1e-16_ohm_m2": 48.1, "lowest_plasma_frequency_eV": 0.85, "highest_plasma_frequency_eV": 2.07, "resistivity_times_mean_free_path_along_best_axis_1e-16_ohm_m2": 26.7, "resistivity_times_mean_free_path_along_worst_axis_1e-16_ohm_m2": 111}, "ground_state": {"method": "r²SCAN", "program": "dft", "energy_above_hull_meV_per_atom": 65, "magnetic_order": "none"}, "notes_on_the_results": {"notes": ["The plasma frequency is 2.07 eV along a, 1.23 along b and 0.85 along c, with a root mean square of 1.47. On their own k-mesh, these sums have 0.55 states per eV and atom at the Fermi level.", "The resistivity times λ is 26.7 × 10⁻¹⁶ Ω m² along a, 62.9 along b and 111 along c, with a harmonic mean of 48.1."]}, "run_times": {"this_property": ["r²SCAN single point with band energies, 7 runs (11 atoms, 216 k-points): from 15 s (bands at 60 k-points) to 54 s (bands at 920 k-points) on 16 vCPUs (AMD EPYC), summing to 3.3 min.", "BoltzTraP2, band interpolation and Boltzmann transport, 4 runs (11 atoms, 9 bands): from 3 s (144 irreducible k-points) to 7 s (920 irreducible k-points) on 4 vCPUs (AMD EPYC), summing to 19 s.", "Together these used 54 vCPU-minutes."]}}